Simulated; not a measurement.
{"formula": "La4Ga2Si5", "space_group": "P2/m", "property": "orbital make-up of the electronic states", "method": {"name": "r²SCAN, with Löwdin's projections of the states", "program": "our DFT code", "known_error": "In our tests on 61 crystals, our DFT code and VASP agreed within 0.05 eV on a centre and 1 point on a share nine times in ten, but another choice of orbitals often changes a share by 10 to 60% of itself, and typically moves a centre by 0.1 eV, or by 0.3 for an early metal's d and 0.7 for a metal's p."}, "notes": ["Our DFT code projects the states on free atoms' orbitals, made orthogonal by Löwdin's method, and our own script averages over energy, so counts and shares are approximate.", "A shell's centre is the mean energy of the middle 80% of its filled states, over all its element's atoms, and its marks are the means around their 10% and 90% points. Its count includes its share of the bonds, so a formally empty shell has one too.", "Energies are from the Fermi level, and states are counted down to −12 eV, or −17 for La 5d, Ga 4s, Ga 4p and Si 3p. A shell may have gaps between its marks, so its centre is a mean and needn't be a level. Weight in a distant band can pull a mark far out, and the centre too.", "Densities of states are of both spins, and are converged to about 5%, except beside narrow peaks and in dips. Those at the Fermi level are averaged over about 0.1 eV, so beside a steep edge they take in its tail.", "The rest of the states lies in shells that aren't named, such as most elements' outer s, or in no orbital, as between the atoms. Most metals' empty p shells aren't projected on, so their neighbours' counts and shares take in part of that weight.", "The d shell of La is wide enough to take in part of the neighbours' states, so its weight in the filled states and at the Fermi level can be too high.", "The f shell of La is empty in the free atom, so its count is mixed in from other states, and its weight in the filled states and at the Fermi level depends much on the projection."], "structure": {"cell": {"a": 7.086, "b": 4.51, "c": 8.089, "beta": 87.83}, "sites": [["La", "2m", 0.2413, 0, 0.6311], ["La", "2m", 0.2621, 0, 0.1307], ["Ga", "2n", 0.4139, 0.5, 0.3731], ["Si", "1b", 0, 0.5, 0], ["Si", "2n", 0.0699, 0.5, 0.3618], ["Si", "2n", 0.396, 0.5, 0.8864]], "relaxed_in": "r²SCAN", "starting_structure": "a guess, made by putting other elements into a known structure and scaling its cell"}, "values": {"filled_shells": {"La 5d": {"electrons_per_atom": 2.2, "centre_eV": -2.14, "lower_mark_eV": -7.4, "upper_mark_eV": -0.3}, "La 4f": {"electrons_per_atom": 0.1, "centre_eV": -1.64, "lower_mark_eV": -5.3, "upper_mark_eV": -0.2}, "Ga 4s": {"electrons_per_atom": 1.0, "centre_eV": -7.07, "lower_mark_eV": -9.5, "upper_mark_eV": -3.6}, "Ga 4p": {"electrons_per_atom": 2.2, "centre_eV": -2.96, "lower_mark_eV": -8.0, "upper_mark_eV": -0.7}, "Si 3p": {"electrons_per_atom": 2.8, "centre_eV": -2.65, "lower_mark_eV": -6.8, "upper_mark_eV": -0.9}}, "states_at_the_fermi_level_per_eV_per_atom": 0.34, "mean_states_per_eV_per_atom_in_ranges_from_the_fermi_level": {"−1.5 to 0 eV": 0.61, "−0.3 to 0 eV": 0.48, "0 to 0.3 eV": 0.31, "0 to 1.5 eV": 0.47}, "shares_at_the_fermi_level_percent": {"La 5d": 54, "Si 3p": 22, "Ga 4p": 8, "La 4f": 7, "the rest": 8}, "states_at_the_fermi_level_per_eV_per_atom_of_its_element": {"La 5d": 0.51, "La 4f": 0.063, "Ga 4s": 0.009, "Ga 4p": 0.16, "Si 3p": 0.16}}, "ground_state": {"method": "r²SCAN", "program": "our DFT code", "energy_above_hull_meV_per_atom": 87, "magnetic_order": "none"}, "notes_on_the_results": {"notes": ["Within 1.5 eV of the Fermi level the density of states, per eV and atom and averaged over about 0.1 eV, is highest (1.10) at −1.45 eV. It stays above half of that from −2.48 to −0.73 eV, which reaches beyond those 1.5 eV. Within 1.5 eV of the Fermi level it is lowest (0.28) at +0.30 eV."]}, "run_times": {"this_property": ["Our DFT code, r²SCAN single point with density of states (11 atoms, 200 k-points, 1,200-point k-mesh for the density of states): 39 s on 16 vCPUs (AMD EPYC)."]}}